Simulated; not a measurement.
{"property": "migration barrier, by several methods", "host": "C", "host_structure": "diamond-cubic", "defect": "interstitial La", "charge": 3, "unpaired_electrons": 0, "definition": "The highest point of the lowest path that was found on which the guest can travel without end in at least one direction, counted from the defect's lowest form (a form is a relaxed local minimum), at a fixed charge and spin. As for diffusion in equilibrium, the path needn't pass through that form, though a guest that starts there has to get out of it first. The guest may take a host atom's site while that atom stays beside it (within 3.3 Å for the lowest form, unless the path has a lower one, and about 4.7 Å on the way, or 0.3 Å more in the larger cell). It leaves out the energy to form the defect, and any trapping at others. That path is r²SCAN's, for travel in all three dimensions. Only this charge was tried. It needn't be the stable one at a given Fermi level.", "in_every_method": "The structures are r²SCAN's, in fixed supercells on the host's r²SCAN lattice, and the other methods' values are at those. A method shares the doubts of those that it builds on. There is no zero-point, thermal or spin–orbit term, and the two functionals have no added dispersion term. The values are for supercells with no spin polarisation, and a state with opposite moments on two parts of the defect can be lower. A charged cell has a uniform background, and no correction, which would nearly cancel in a barrier.", "check_against_measurements": "The measured barriers were of guests and vacancies, mostly in silicon, all under 2.1 eV, and none of a halogen. RPA+ and CCSD(T) came no nearer than r²SCAN. The search can miss a lower form or path, which no later method would mend, and a measured barrier can include trapping or be along a harder direction.", "methods": [{"method": "r²SCAN", "program": "dft", "how": "Plane-wave PAW DFT, on the host's r²SCAN lattice, with the supercell fixed and all atoms free. Forms were relaxed from many starts and joined by climbing-image elastic bands, in r²SCAN at 420 eV, in 128 sites with one mean-value k-point. The search then went on from its low forms and hops in 432 sites with the Γ point. In all it took 368 relaxations and 446 bands in r²SCAN. r²SCAN's barrier is from single points on the deciding structures, at 520 eV with one mean-value k-point. Those runs were made earlier, and aren't among the times below.", "known_error": "It missed 20 measured barriers in covalent semiconductors by 0.11 eV on average (at worst 0.75 too low).", "doubts": ["Some of these results are doubtful; see the notes after them."], "barrier_eV": 3.01, "notes_on_the_results": {"doubts": ["In r²SCAN, with 2 unpaired electrons, a form that isn't compact lies up to 1.6 eV below the one that the barrier counts from. So the defect may change its spin, and rearrange or break up, before it travels."]}}, {"method": "HSE06", "program": "dft", "how": "r²SCAN's value, plus the change from r²SCAN to HSE06 in self-consistent single points, in 128 sites at 520 eV with one mean-value k-point.", "known_error": "It missed 20 measured barriers in covalent semiconductors by 0.14 eV on average (at worst 0.76 too low).", "doubts": ["Some of these results are doubtful; see the notes after them."], "barrier_eV": 2.35, "notes_on_the_results": {"doubts": ["In earlier runs, with structures that HSE06 relaxed itself, its barrier was 2.80 eV, so r²SCAN's may not suit this or the later methods."]}}, {"method": "RPA+ on r²SCAN's orbitals", "program": "dft", "how": "r²SCAN's value, plus the change from r²SCAN to exact exchange with random-phase correlation and a local short-range correction, evaluated once on r²SCAN's orbitals. That is for the whole cell of 128 sites at 500 eV, without the cores' correlation, at the one k-point (½, ½, 0).", "known_error": "It missed 19 measured barriers in covalent semiconductors by 0.11 eV on average (at worst 0.78 too low). Another k-point moved its change by up to 0.24 eV in a test with a small gap, and by 0.03 or less in four others.", "doubts": ["Some of these results are doubtful; see the notes after them."], "barrier_eV": 2.34, "each_run_with_its_scf": ["19.6 minutes on 32 vCPUs, with 24 GiB", "19.6 minutes on 32 vCPUs, with 24 GiB"], "notes_on_the_results": {"doubts": ["r²SCAN's gap at that k-point is only 0.25 eV in one structure, and the RPA is unsure at small gaps.", "r²SCAN's own value at that k-point differs by 0.38 eV from that with the cell's usual sampling, so the defect's levels disperse or its state differs."]}}, {"method": "RPA+ on HSE06's orbitals", "program": "dft", "how": "HSE06's value, plus the change from HSE06 to exact exchange with random-phase correlation and a local short-range correction, evaluated once on HSE06's orbitals. That is for the whole cell of 128 sites at 500 eV, without the cores' correlation, at the one k-point (½, ½, 0).", "known_error": "It missed 20 measured barriers in covalent semiconductors by 0.11 eV on average (at worst 0.77 too low). Other k-points moved its change by up to 0.05 eV in five hops in Si and Ge.", "doubts": ["Some of these results are doubtful; see the notes after them."], "barrier_eV": 2.33, "each_run_with_its_scf": ["21.9 minutes on 32 vCPUs, with 30 GiB", "23.4 minutes on 32 vCPUs, with 30 GiB"], "notes_on_the_results": {"doubts": ["HSE06's own value at that k-point differs by 0.40 eV from that with the cell's usual sampling, so the defect's levels disperse or its state differs."]}}, {"method": "CCSD(T) embedded in RPA+", "program": "dft", "how": "The value in RPA+ on HSE06's orbitals, plus the change when coupled cluster with singles, doubles and perturbative triples replaces it for a region around the defect, in the same cell and at the same k-point. It keeps about 8 to 11 virtual natural orbitals for each occupied one, with an MP2 correction for more. The rest of the crystal stays in RPA+.", "known_error": "It missed 20 measured barriers in covalent semiconductors by 0.11 eV on average (at worst 0.73 too low). A larger region or more virtual orbitals moved it by up to 0.03 eV in five simple closed-shell hops.", "why_null": "It wasn't run, since a region of whole shells, with all the nearest neighbours of the atoms that change, would have over about 48 occupied orbitals, the limit that was set for these machines' memory.", "barrier_eV": null}], "structures": {"about": "r²SCAN's places in the smaller cell, in Å, of the atoms near the change, at the minimum and then at the saddle, where like atoms are paired by nearness. The saddle needn't lie beside the minimum, so the arrows needn't show a single hop, and an atom's periodic image may be nearer to the guest than the place that is shown.", "unit_cell_ang": [[3.56, 0.0, 0.0], [0.0, 3.56, 0.0], [0.0, 0.0, 3.56]], "supercell_ang": [[0.0, 7.12, 7.12], [7.12, 0.0, 7.12], [7.12, 7.12, 0.0]], "atoms": ["La 0.00 0.00 0.00 → 0.05 -0.91 0.22", "C -1.39 1.60 0.73 → -0.18 1.02 0.76", "C -1.47 1.97 -0.53 → -1.67 1.94 0.19", "C -1.58 -0.07 2.19 → -1.21 0.45 1.76", "C -0.55 1.94 -1.46 → -0.73 1.12 -0.64", "C 0.72 1.61 -1.39 → 0.28 1.80 -1.51", "C -2.55 2.77 -0.84 → -2.46 2.74 -0.66", "C -0.85 2.77 -2.54 → -0.61 2.64 -2.39", "C -2.44 0.83 1.30 → -2.45 1.02 1.12", "C -0.87 -1.11 1.47 → -1.39 -0.96 1.88", "C -0.54 2.64 1.31 → -0.62 2.75 1.15", "C -2.45 -0.93 3.00 → -2.39 -1.11 2.95", "C 1.36 1.01 1.36 → 1.20 1.05 1.26", "C -0.60 0.84 3.01 → -0.56 0.99 2.99", "C -1.64 -0.07 -1.64 → -1.51 -0.02 -1.46", "C 0.34 1.76 2.16 → 0.37 1.89 2.21", "C 1.47 -1.10 -0.86 → 1.55 -1.17 -0.98", "C -1.65 3.69 -1.64 → -1.51 3.55 -1.51", "C -1.56 -1.84 0.31 → -1.82 -1.74 0.57", "C 0.31 -1.84 -1.56 → 0.39 -1.93 -1.68", "C 1.30 2.64 -0.54 → 1.18 2.68 -0.62", "C -1.60 1.76 -3.38 → -1.50 1.73 -3.27", "C -3.38 1.76 -1.60 → -3.30 1.75 -1.51", "C -0.60 -2.69 -0.60 → -0.51 -2.83 -0.75", "C 0.26 -1.84 2.10 → 0.16 -1.86 2.26", "C -3.29 3.52 0.25 → -3.30 3.56 0.27", "C 2.10 -1.83 0.26 → 2.17 -1.88 0.21", "C 1.16 -2.70 1.16 → 1.15 -2.75 1.17", "C -3.31 1.76 2.10 → -3.31 1.81 2.06", "C 1.29 0.83 -2.44 → 1.18 0.86 -2.40", "C -1.49 3.54 2.09 → -1.53 3.58 2.07", "C -3.28 -0.02 3.84 → -3.20 -0.04 3.75", "C -1.53 -1.79 3.83 → -1.52 -1.90 3.90", "C 2.15 1.76 0.34 → 2.06 1.78 0.27", "C -2.48 0.85 -2.48 → -2.40 0.85 -2.38", "C -3.31 -1.80 2.06 → -3.37 -1.90 2.10", "C 0.28 3.50 0.28 → 0.29 3.58 0.26", "C -1.50 1.76 3.86 → -1.51 1.79 3.84", "C 0.28 -0.04 3.87 → 0.25 -0.01 3.85", "C -3.30 0.00 0.28 → -3.32 0.02 0.30", "C 0.25 3.51 -3.28 → 0.28 3.49 -3.25", "C -0.64 4.41 -0.64 → -0.62 4.45 -0.62", "C -2.43 -0.90 -0.61 → -2.46 -0.90 -0.53", "C -0.62 -0.90 -2.43 → -0.58 -0.92 -2.41", "C -2.39 2.65 2.97 → -2.41 2.68 2.96", "C 2.19 -0.07 -1.57 → 2.15 -0.03 -1.61", "C 0.28 -3.59 0.28 → 0.28 -3.63 0.26", "C 2.08 -0.06 2.08 → 2.01 -0.04 2.04", "C -2.38 4.39 1.15 → -2.41 4.45 1.16", "C 0.28 0.00 -3.29 → 0.29 -0.02 -3.29", "C -4.18 2.63 1.16 → -4.20 2.67 1.16", "C -2.38 0.86 4.74 → -2.37 0.86 4.70", "C -4.19 0.88 -0.62 → -4.20 0.88 -0.60", "C -0.62 -0.93 4.74 → -0.63 -0.92 4.73", "C -4.17 0.87 2.95 → -4.15 0.86 2.93", "C -0.63 -2.72 2.97 → -0.64 -2.80 3.04", "C -0.63 0.88 -4.19 → -0.62 0.85 -4.17", "C -4.19 -0.91 1.17 → -4.19 -0.92 1.19", "C -2.43 -2.72 1.18 → -2.51 -2.80 1.22", "C 1.16 -0.93 2.97 → 1.12 -0.92 2.98", "C 2.97 -0.93 1.16 → 2.94 -0.91 1.14", "C 2.10 3.54 -1.50 → 2.06 3.54 -1.51", "C 1.15 4.40 -2.38 → 1.16 4.42 -2.39", "C 1.19 2.66 2.99 → 1.21 2.72 2.99", "C 3.01 0.84 -0.60 → 2.96 0.86 -0.63", "C 2.10 1.76 -3.31 → 2.07 1.75 -3.29", "C 1.16 2.63 -4.17 → 1.17 2.62 -4.17"]}, "run_times": ["r²SCAN single point, in the DFT code, 2 runs (129 atoms): 8 to 11 s each on 16 vCPUs (AMD EPYC).", "HSE06 single point, in the DFT code, 2 runs (129 atoms): 29 to 34 s each on 16 vCPUs (AMD EPYC).", "RPA+ single point on r²SCAN's orbitals, in the DFT code, 2 runs (129 atoms): 1,176 to 1,179 s each on 32 vCPUs (AMD EPYC).", "RPA+ single point on HSE06's orbitals, in the DFT code, 2 runs (129 atoms): 1,317 to 1,404 s each on 32 vCPUs (AMD EPYC)."]}